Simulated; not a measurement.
{"formula": "Ge2P2Se6", "space_group": "Pc", "property": "Bader charges", "method": {"name": "r²SCAN+rVV10, with Bader's analysis of the density", "program": "our DFT code", "known_error": "In our tests on over 100 crystals, our DFT code's and VASP's mean charges of an element differed by 0.01 e in the median, and by about 0.3 e at most, in perchlorates, where our DFT code's match a calculation with all the electrons."}, "notes": ["A Bader charge is not an oxidation state: in a salt it's usually smaller, and in an alloy it also counts how the atoms share the space.", "Our own script averages the atoms' charges, and gives any maximum of the density on a bond between two like atoms of a non-metal or metalloid to those atoms.", "The remaining notes are on the crystal's structure and ground state.", "The gap in r²SCAN+rVV10 is typically 20 to 30% too narrow, by our tests."], "structure": {"cell": {"a": 6.723, "b": 7.695, "c": 11.939, "beta": 124.42}, "sites": [["Ge", "2a", 0, 0.1015, 0], ["Ge", "2a", 0.4909, 0.3545, 0.468], ["P", "2a", 0.6418, 0.1417, 0.2378], ["P", "2a", 0.9008, 0.3528, 0.3671], ["Se", "2a", 0.072, 0.4522, 0.2679], ["Se", "2a", 0.1574, 0.2247, 0.5624], ["Se", "2a", 0.3938, 0.249, 0.0358], ["Se", "2a", 0.4858, 0.0611, 0.3497], ["Se", "2a", 0.6631, 0.4502, 0.8634], ["Se", "2a", 0.8704, 0.0721, 0.7528]], "relaxed_in": "r²SCAN+rVV10", "starting_structure": "a guess, made by putting other elements into another crystal's structure, and relaxing or resizing it with learned potentials"}, "values": {"mean_charges_e": {"Ge": 0.75, "P": 0.42, "Se": -0.39}, "mean_basin_volumes_Å3": {"Ge": 21.3, "P": 14.7, "Se": 30.5}}, "ground_state": {"method": "r²SCAN+rVV10", "program": "our DFT code", "energy_above_hull_meV_per_atom": 50, "magnetic_order": "none"}, "run_times": {"this_property": ["Our DFT code, r²SCAN+rVV10 single point with Bader charges (20 atoms, 72 k-points): 41 s on 16 vCPUs (AMD EPYC)."]}}